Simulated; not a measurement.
{"material": "P6₃/mmc Re(0001) on P2₁/m HfSe₃(001)", "family": "metals on semiconductors and insulators", "design": {"substrate": "HfSe3", "film": "Re", "fit": 1}, "method": "One abrupt interface between two stoichiometric slabs in vacuum, at 0 K, with the film strained to the substrate. Indices are on the axes of each space group's standard setting. Each crystal was relaxed beforehand in r²SCAN+rVV10 in VASP. The learned potential PET-MAD ranked its faces and endings, and with D3 chose the arrangement, and but for magnetic metals and some other magnets set the film's thinning and inner displacements and each slab's far face, which DFT holds as they are. r²SCAN+rVV10 in our DFT code (PAW, 480 eV, dipole correction) relaxed up to 6 Å on each side of the interface, and the same atoms of each slab alone, for up to three pairs of endings. The values are those of the pair with the highest work of separation less the cost of its two cuts, which is the potential's less what the bare slabs gain in DFT. Band edges are those of the unstrained bulk crystals in HSE06, plus any spin–orbit shift from r²SCAN in VASP, lined up by the atoms' potentials in each slab's middle, and followed to the interface along any field there.", "check_against_measurements": {"summary": "The barriers were compared with published measurements on 249 pairs, whatever face was measured and with a pair's two barriers related by its measured gap, and were 0.45 eV off for electrons and 0.53 for holes (root mean square), with the largest misses on wide gaps. Their differences between two substrates under one metal beat predicting none, though for electrons only narrowly without the gaps of over 5 eV, but those between two metals on one substrate didn't: they were 0.44 eV off against 0.38, though 70% of those measured at 0.2 eV or more had the right sign. The works were compared with those of 62 pairs, mostly from liquid drops on ceramics or glass and then raised by 28% (the median by which the solid metals' calculated surface energies exceed their liquids' measured surface tensions), and were 0.76 J/m² too high on average, most of all on nitrides, SiC and diamond, and their differences were worse than predicting none (1.04 against 0.54 J/m²). The dipole is unchecked. Where two metals' barriers were calculated to differ by 0.65 eV or more, the measured difference was typically a third of that, so a ranking of metals is the calculation's, and may not hold in real contacts. The 25 electron barriers that were calculated at 0.6 eV or less, with 1.5 eV or more for holes, were 0.5 eV too low on average. About a fifth of the library was added after this comparison: most of its magnets, ordered alloys and semimetals, every crystal of over 24 atoms, and those with Pr, Nd or a noble gas. Eleven electron barriers with those metals, seven of them Cr's, were then 0.77 eV off, or 0.43 without Cr on BN, which was 2.2 eV too low. Three more were stopped unfinished.", "properties": {"electron barrier": {"bar": "missed, with an error in a change of substrate of 0.63 eV, against a bar of 0.40 and 1.31 for predicting no change", "least_change_taken_as_resolved": "0.65 eV"}, "hole barrier": {"bar": "missed, with an error in a change of substrate of 0.80 eV, against a bar of 0.40 and 1.71 for predicting no change", "least_change_taken_as_resolved": "0.8 eV"}}, "failed": {"a barrier's change between two metals on one substrate": "an error of 0.44 eV, against a bar of 0.40 and 0.38 for predicting no change", "work of separation": "an error in a change of 1.04 J/m², against a bar of 0.45 and 0.54 for predicting no change"}}, "known_limit": "Against measurements of liquid metals on crystals with a gap, this method's works of separation did worse than predicting no change. They are those of ideal, clean faces, and can be many times the measured ones, above all on diamond, SiC and nitrides.", "warnings": ["Nothing tests how far the two crystals would react in time, or whether this interface could be grown. Other faces, endings or oxygen contents can give very different values."], "caution": "Some of these results are doubtful; see the notes after them.", "substrate": {"formula": "HfSe3", "space_group": "P2_1/m", "lattice_lengths_A": [5.377, 3.723, 9.495], "face": "(001)", "cells_in_the_ending": 1, "outer_planes_before_relaxing": "Se₂, Hf at 1.6 Å, Se at 2.6 Å", "on_the_relaxed_bare_face": "each element's outermost atom lies at a depth of 0.0 Å for Se and 1.6 Å for Hf", "hse06_gap_eV": 0.83, "r2scan_rvv10_gap_without_spin_orbit_coupling_eV": 0.45, "spin_orbit_coupling_included": true, "bare_ionisation_energy_eV": 5.64, "bare_electron_affinity_eV": 4.81}, "film": {"formula": "Re", "space_group": "P6_3/mmc", "lattice_lengths_A": [2.751, 2.751, 4.448], "face": "(0001)", "cells_in_the_ending": 1, "outer_planes_before_relaxing": "Re, Re at 2.2 Å", "note": "The lattice lengths are the unstrained crystal's, and the bare levels the strained film's.", "bare_work_function_eV": 4.98}, "fit": "12 cells of Re(0001) on 4 of HfSe₃(001), with [11-20] along [100], in 80.1 Å² and 168 atoms; the film is strained by +4.2% and −2.3% in the plane and −0.5% along its normal", "values": {"electron_barrier_eV": 0.01, "hole_barrier_eV": 0.82, "work_of_separation_J_per_m2": 1.64, "shortest_distance_across_A": 2.54, "interface_dipole_eV": 0.16}, "standard_errors": {"electron_barrier_eV": 0.2, "hole_barrier_eV": 0.2, "interface_dipole_eV": 0.2}, "definitions": {"electron_barrier_eV": "The substrate's conduction edge less the Fermi level.", "hole_barrier_eV": "The Fermi level less the substrate's valence edge.", "work_of_separation_J_per_m2": "The energy to part the interface into two relaxed slabs, with the film still strained.", "shortest_distance_across_A": "The shortest distance between an atom of the substrate and one of the film.", "interface_dipole_eV": "How far joining raises the film's levels against the substrate's, from where a common vacuum level puts them.", "standard_errors": "Rough allowances for tied endings, a field in a slab, charge in r²SCAN's bands or a semimetal's gap on the k-mesh. They aren't statistical, and leave out the method's own error."}, "search": ["the learned potential PET-MAD, with D3's dispersion, relaxed 32 placings, and has a work of separation of 2.05 J/m² for this one", "HfSe₃ ends, before relaxing and in one cell of its face, in Se₂, Hf at 1.6 Å, Se at 2.6 Å", "Re ends, before relaxing and in one cell of its face, in Re, Re at 2.2 Å"], "other_endings": [], "bonding": "shortest distance across 2.54 Å (Re–Se, the film's atom first); contacts within 1.17 times their covalent radii and 0.7 Å of both atoms' shortest: Re–Se 22.5 per nm² at 2.54–3.10 Å", "structure": {"cell_A": [[0.0, 5.377, 0.0], [-14.892, 0.0, 0.0], [0.0, 0.0, 51.2]], "symbols": "Se Se Hf Se Se Hf Se Se Se Se Hf Se Se Hf Se Se Se Se Hf Se Se Hf Se Se Se Se Hf Se Se Hf Se Se Se Se Hf Se Se Hf Se Se Se Se Hf Se Se Hf Se Se Se Se Hf Se Se Hf Se Se Se Se Hf Se Se Hf Se Se Se Se Hf Se Se Hf Se Se Se Se Hf Se Se Hf Se Se Se Se Hf Se Se Hf Se Se Se Se Hf Se Se Hf Se Se Re Re Re Re Re Re Re Re Re Re Re Re Re Re Re Re Re Re Re Re Re Re Re Re Re Re Re Re Re Re Re Re Re Re Re Re Re Re Re Re Re Re Re Re Re Re Re Re Re Re Re Re Re Re Re Re Re Re Re Re Re Re Re Re Re Re Re Re Re Re Re Re", "substrate_atoms": 96, "positions_from_the_learned_potential_A": [[-10.24, 5.16, 6.53], [-10.24, 2.14, 6.56], [-8.38, 0.96, 8.16], [-8.38, 3.65, 9.15], [-10.24, 0.96, 10.13], [-10.24, 3.65, 11.11], [-8.38, 2.45, 12.71], [-8.38, 4.82, 12.74], [-10.24, 1.01, 15.95], [-10.24, 3.38, 15.98], [-8.38, 2.18, 17.58], [-8.38, 4.88, 18.56], [-10.24, 2.18, 19.55], [-10.24, 4.88, 20.53], [-8.38, 3.68, 22.13], [-8.38, 0.67, 22.16], [-10.24, 2.24, 25.37], [-10.24, 4.61, 25.4], [-8.38, 3.42, 27.0], [-8.42, 0.75, 28.02], [-10.21, 3.44, 29.03], [-10.22, 0.8, 30.02], [-8.35, 4.82, 31.52], [-8.03, 2.18, 31.77], [-6.51, 5.16, 6.53], [-6.52, 2.14, 6.56], [-4.66, 0.96, 8.16], [-4.65, 3.65, 9.15], [-6.52, 0.96, 10.13], [-6.52, 3.65, 11.11], [-4.65, 2.45, 12.71], [-4.65, 4.82, 12.74], [-6.52, 1.01, 15.95], [-6.52, 3.38, 15.98], [-4.65, 2.18, 17.58], [-4.65, 4.88, 18.56], [-6.52, 2.18, 19.55], [-6.52, 4.88, 20.53], [-4.65, 3.68, 22.13], [-4.65, 0.67, 22.16], [-6.52, 2.24, 25.37], [-6.52, 4.61, 25.4], [-4.65, 3.42, 27.0], [-4.65, 0.72, 27.97], [-6.54, 3.42, 28.93], [-6.51, 0.74, 29.93], [-4.64, 4.71, 31.29], [-4.61, 2.07, 31.29], [-2.79, 5.16, 6.53], [-2.8, 2.14, 6.56], [-0.93, 0.96, 8.16], [-0.93, 3.65, 9.15], [-2.79, 0.96, 10.13], [-2.79, 3.65, 11.11], [-0.93, 2.45, 12.71], [-0.93, 4.82, 12.74], [-2.79, 1.01, 15.95], [-2.79, 3.38, 15.98], [-0.93, 2.18, 17.58], [-0.93, 4.88, 18.56], [-2.79, 2.18, 19.55], [-2.79, 4.88, 20.53], [-0.93, 3.68, 22.13], [-0.93, 0.67, 22.16], [-2.79, 2.24, 25.37], [-2.79, 4.61, 25.4], [-0.93, 3.42, 27.0], [-0.89, 0.73, 28.0], [-2.76, 3.4, 28.92], [-2.78, 0.7, 29.9], [-1.03, 4.73, 31.59], [-1.08, 2.08, 31.63], [-13.96, 5.16, 6.53], [-13.97, 2.14, 6.56], [-12.1, 0.96, 8.16], [-12.1, 3.65, 9.15], [-13.96, 0.96, 10.13], [-13.96, 3.65, 11.11], [-12.1, 2.45, 12.71], [-12.1, 4.82, 12.74], [-13.96, 1.01, 15.95], [-13.96, 3.38, 15.98], [-12.1, 2.18, 17.58], [-12.1, 4.88, 18.56], [-13.96, 2.18, 19.55], [-13.96, 4.88, 20.53], [-12.1, 3.68, 22.13], [-12.1, 0.67, 22.16], [-13.96, 2.24, 25.37], [-13.96, 4.61, 25.4], [-12.1, 3.42, 27.0], [-12.1, 0.72, 28.09], [-13.98, 3.42, 29.01], [-14.03, 0.74, 30.02], [-12.12, 4.78, 31.51], [-12.14, 2.07, 31.54], [-7.93, 4.71, 44.67], [-7.07, 3.36, 42.57], [-7.92, 4.71, 40.31], [-7.08, 3.36, 38.12], [-7.93, 4.71, 35.88], [-7.02, 3.37, 33.84], [-10.41, 0.68, 44.67], [-9.55, 4.71, 42.57], [-10.41, 0.68, 40.31], [-9.56, 4.71, 38.13], [-10.42, 0.68, 35.88], [-9.54, 4.72, 33.81], [-7.93, 2.02, 44.67], [-7.07, 0.68, 42.57], [-7.92, 2.02, 40.31], [-7.08, 0.67, 38.14], [-7.92, 2.0, 35.87], [-7.11, 0.62, 33.65], [-10.41, 3.36, 44.67], [-9.55, 2.02, 42.57], [-10.41, 3.36, 40.31], [-9.56, 2.02, 38.12], [-10.43, 3.37, 35.89], [-9.55, 2.05, 33.81], [-12.9, 4.71, 44.67], [-12.04, 3.36, 42.57], [-12.89, 4.71, 40.31], [-12.05, 3.37, 38.13], [-12.87, 4.73, 35.87], [-12.01, 3.39, 33.73], [-0.49, 0.68, 44.67], [-14.52, 4.71, 42.57], [-0.48, 0.68, 40.31], [-14.52, 4.71, 38.12], [-0.49, 0.68, 35.84], [-14.52, 4.71, 33.78], [-12.9, 2.02, 44.67], [-12.04, 0.68, 42.57], [-12.89, 2.02, 40.31], [-12.04, 0.68, 38.14], [-12.87, 2.03, 35.87], [-11.97, 0.7, 33.68], [-0.49, 3.36, 44.67], [-14.52, 2.02, 42.57], [-0.48, 3.36, 40.31], [-14.52, 2.02, 38.11], [-0.46, 3.37, 35.87], [-14.52, 2.03, 33.78], [-2.97, 4.71, 44.67], [-2.11, 3.36, 42.57], [-2.96, 4.71, 40.31], [-2.11, 3.36, 38.12], [-2.96, 4.72, 35.88], [-2.09, 3.36, 33.82], [-5.45, 0.68, 44.67], [-4.59, 4.71, 42.57], [-5.44, 0.68, 40.31], [-4.59, 4.71, 38.13], [-5.47, 0.67, 35.87], [-4.6, 4.7, 33.79], [-2.97, 2.02, 44.67], [-2.11, 0.68, 42.57], [-2.96, 2.02, 40.31], [-2.1, 0.68, 38.14], [-2.95, 2.01, 35.87], [-2.04, 0.67, 33.68], [-5.45, 3.36, 44.67], [-4.59, 2.02, 42.57], [-5.44, 3.36, 40.31], [-4.59, 2.01, 38.13], [-5.43, 3.36, 35.91], [-4.59, 2.01, 33.79]], "relaxed_positions_A": [[-10.24, 5.16, 6.53], [-10.24, 2.14, 6.56], [-8.38, 0.96, 8.16], [-8.38, 3.65, 9.15], [-10.24, 0.96, 10.13], [-10.24, 3.65, 11.11], [-8.38, 2.45, 12.71], [-8.38, 4.82, 12.74], [-10.24, 1.01, 15.95], [-10.24, 3.38, 15.98], [-8.38, 2.18, 17.58], [-8.38, 4.88, 18.56], [-10.24, 2.18, 19.55], [-10.24, 4.88, 20.53], [-8.38, 3.68, 22.13], [-8.38, 0.67, 22.16], [-10.24, 2.24, 25.37], [-10.24, 4.61, 25.4], [-8.38, 3.42, 27.0], [-8.4, 0.74, 28.01], [-10.19, 3.45, 29.01], [-10.17, 0.85, 30.06], [-8.32, 4.78, 31.54], [-8.12, 2.12, 31.71], [-6.51, 5.16, 6.53], [-6.52, 2.14, 6.56], [-4.66, 0.96, 8.16], [-4.65, 3.65, 9.15], [-6.52, 0.96, 10.13], [-6.52, 3.65, 11.11], [-4.65, 2.45, 12.71], [-4.65, 4.82, 12.74], [-6.52, 1.01, 15.95], [-6.52, 3.38, 15.98], [-4.65, 2.18, 17.58], [-4.65, 4.88, 18.56], [-6.52, 2.18, 19.55], [-6.52, 4.88, 20.53], [-4.65, 3.68, 22.13], [-4.65, 0.67, 22.16], [-6.52, 2.24, 25.37], [-6.52, 4.61, 25.4], [-4.65, 3.42, 27.0], [-4.66, 0.72, 27.97], [-6.54, 3.4, 28.92], [-6.5, 0.69, 29.96], [-4.63, 4.67, 31.3], [-4.63, 2.05, 31.3], [-2.79, 5.16, 6.53], [-2.8, 2.14, 6.56], [-0.93, 0.96, 8.16], [-0.93, 3.65, 9.15], [-2.79, 0.96, 10.13], [-2.79, 3.65, 11.11], [-0.93, 2.45, 12.71], [-0.93, 4.82, 12.74], [-2.79, 1.01, 15.95], [-2.79, 3.38, 15.98], [-0.93, 2.18, 17.58], [-0.93, 4.88, 18.56], [-2.79, 2.18, 19.55], [-2.79, 4.88, 20.53], [-0.93, 3.68, 22.13], [-0.93, 0.67, 22.16], [-2.79, 2.24, 25.37], [-2.79, 4.61, 25.4], [-0.93, 3.42, 27.0], [-0.91, 0.74, 27.99], [-2.76, 3.4, 28.91], [-2.8, 0.7, 29.93], [-0.96, 4.78, 31.51], [-1.13, 2.12, 31.65], [-13.96, 5.16, 6.53], [-13.97, 2.14, 6.56], [-12.1, 0.96, 8.16], [-12.1, 3.65, 9.15], [-13.96, 0.96, 10.13], [-13.96, 3.65, 11.11], [-12.1, 2.45, 12.71], [-12.1, 4.82, 12.74], [-13.96, 1.01, 15.95], [-13.96, 3.38, 15.98], [-12.1, 2.18, 17.58], [-12.1, 4.88, 18.56], [-13.96, 2.18, 19.55], [-13.96, 4.88, 20.53], [-12.1, 3.68, 22.13], [-12.1, 0.67, 22.16], [-13.96, 2.24, 25.37], [-13.96, 4.61, 25.4], [-12.1, 3.42, 27.0], [-12.08, 0.76, 28.07], [-13.99, 3.46, 28.99], [-14.02, 0.85, 30.0], [-12.1, 4.85, 31.36], [-12.12, 2.13, 31.54], [-8.02, 4.66, 44.72], [-7.16, 3.32, 42.62], [-8.01, 4.66, 40.37], [-7.12, 3.32, 38.21], [-8.0, 4.68, 35.91], [-7.09, 3.31, 33.93], [-10.51, 0.63, 44.72], [-9.65, 4.66, 42.62], [-10.5, 0.63, 40.37], [-9.6, 4.66, 38.22], [-10.51, 0.63, 35.91], [-9.62, 4.65, 33.86], [-8.02, 1.97, 44.72], [-7.16, 0.63, 42.62], [-8.01, 1.97, 40.37], [-7.12, 0.63, 38.24], [-7.99, 1.94, 35.9], [-7.18, 0.59, 33.65], [-10.51, 3.32, 44.72], [-9.65, 1.97, 42.62], [-10.5, 3.32, 40.37], [-9.6, 1.97, 38.22], [-10.46, 3.32, 35.97], [-9.63, 2.0, 33.85], [-12.99, 4.66, 44.72], [-12.13, 3.32, 42.62], [-12.98, 4.66, 40.37], [-12.09, 3.32, 38.22], [-12.95, 4.69, 35.93], [-12.1, 3.3, 33.94], [-0.58, 0.63, 44.72], [-14.61, 4.66, 42.62], [-0.57, 0.63, 40.37], [-14.57, 4.66, 38.22], [-0.58, 0.62, 35.88], [-14.57, 4.65, 33.87], [-12.99, 1.97, 44.72], [-12.13, 0.63, 42.62], [-12.98, 1.97, 40.37], [-12.07, 0.63, 38.24], [-12.95, 1.95, 35.93], [-12.06, 0.6, 33.64], [-0.58, 3.32, 44.72], [-14.61, 1.97, 42.62], [-0.57, 3.32, 40.37], [-14.57, 1.97, 38.22], [-0.52, 3.32, 35.97], [-14.59, 2.0, 33.86], [-3.06, 4.66, 44.72], [-2.2, 3.32, 42.62], [-3.05, 4.66, 40.37], [-2.16, 3.31, 38.21], [-3.04, 4.68, 35.92], [-2.17, 3.29, 33.95], [-5.54, 0.63, 44.72], [-4.68, 4.66, 42.62], [-5.53, 0.63, 40.37], [-4.64, 4.66, 38.22], [-5.54, 0.62, 35.93], [-4.65, 4.66, 33.85], [-3.06, 1.97, 44.72], [-2.2, 0.63, 42.62], [-3.05, 1.97, 40.37], [-2.15, 0.63, 38.24], [-3.04, 1.95, 35.91], [-2.07, 0.58, 33.62], [-5.54, 3.32, 44.72], [-4.68, 1.97, 42.62], [-5.53, 3.32, 40.37], [-4.64, 1.97, 38.22], [-5.5, 3.31, 35.96], [-4.66, 1.96, 33.85]], "largest_force_eV_per_A": 0.059}, "notes_on_the_results": {"warnings": ["The Fermi level has reached r²SCAN's own conduction band, whose carriers hold it back, so the barriers are less sure. The edges are read just behind the relaxed atoms."]}, "run_times": ["structure search with the learned potential PET-MAD and D3 (168 atoms): 235 s on 16 vCPUs (AMD EPYC).", "r²SCAN+rVV10 potentials and edges of a bulk crystal in our DFT code (8 atoms): 6 s on 16 vCPUs (AMD EPYC).", "HSE06 band edges of a bulk crystal in our DFT code (8 atoms): 15 s on 16 vCPUs (AMD EPYC).", "r²SCAN+rVV10 relaxation of a slab in our DFT code, 3 runs (72 to 168 atoms): 176 to 4,516 s each on 16 vCPUs (Intel Xeon).", "r²SCAN+rVV10 single point of a slab in our DFT code (168 atoms): 420 s on 60 vCPUs (Intel Xeon).", "r²SCAN+rVV10 single point of a slab in our DFT code, 2 runs (72 to 96 atoms): 108 to 195 s each on 16 vCPUs (Intel Xeon)."]}